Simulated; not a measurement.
{"material": "P-1 CaGe₂O₅(10-1) on I4₁/a BaMoO₄(101)", "family": "junctions of semiconductors and insulators", "design": {"substrate": "BaMoO4", "film": "CaGe2O5", "fit": 1}, "method": "One abrupt interface between two stoichiometric slabs in vacuum, at 0 K, with the film strained to the substrate. Indices are on the axes of each space group's standard setting. Each crystal was relaxed beforehand in r²SCAN+rVV10 in VASP. The learned potential PET-MAD ranked its faces and endings, and with D3 chose the arrangement, and but for magnetic metals and some other magnets set the film's thinning and inner displacements and each slab's far face, which DFT holds as they are. r²SCAN+rVV10 in our DFT code (PAW, 480 eV, dipole correction) relaxed up to 6 Å on each side of the interface, and the same atoms of each slab alone, for up to three pairs of endings. The values are those of the pair with the highest work of separation less the cost of its two cuts, which is the potential's less what the bare slabs gain in DFT. Band edges are those of the unstrained bulk crystals in HSE06, plus any spin–orbit shift from r²SCAN in VASP, lined up by the atoms' potentials in each slab's middle, and followed to the interface along any field there.", "check_against_measurements": {"summary": "The valence offsets were compared with published measurements on 103 pairs, whatever face was measured, and the conduction offsets on 40, many of them derived from measured gaps. They were 0.91 and 0.93 eV off (root mean square). Half of the valence offsets were within 0.38 eV, but 19 missed by over 1 eV, and the worst by 3.9 eV. Sorted afterwards, those with a face that is said to be made neutral by a partly filled plane, or with a warning of a field, did no better than predicting no change, and those with a gap of over 6 eV were about 1.2 eV off. The work and the dipole are unchecked. About a fifth of the library was added after this comparison: most of its magnets, ordered alloys and semimetals, every crystal of over 24 atoms, and those with Pr, Nd or a noble gas.", "properties": {"valence offset": {"bar": "missed, with a mean error in a change of 0.92 eV, against a bar of 0.35 and 1.76 for predicting no change", "least_change_taken_as_resolved": "0.95 eV"}, "conduction offset": {"bar": "missed, with a mean error in a change of 0.70 eV, against a bar of 0.35 and 1.42 for predicting no change", "least_change_taken_as_resolved": "0.95 eV"}}}, "known_limit": "Our DFT code often warns that a k-mesh, which is shifted off Γ, lacks the crystal's symmetry. For 107 bulk crystals with that warning, the HSE06 gaps were within 0.1 eV of VASP's. Its effect on the slabs is untested.", "warnings": ["Nothing tests how far the two crystals would react in time, or whether this interface could be grown. Other faces, endings or oxygen contents can give very different values."], "caution": "Some of these results are doubtful; see the notes after them.", "substrate": {"formula": "BaMoO4", "space_group": "I4_1/a", "lattice_lengths_A": [5.588, 5.588, 12.626], "face": "(101)", "cells_in_the_ending": 1, "outer_planes_before_relaxing": "BaO, O at 0.5 Å, O at 1.0 Å, MoO at 1.4 Å", "on_the_relaxed_bare_face": "each element's outermost atom lies at a depth of 0.0 Å for O, 0.1 Å for Ba and 1.1 Å for Mo", "hse06_gap_eV": 5.52, "r2scan_rvv10_gap_without_spin_orbit_coupling_eV": 4.45, "spin_orbit_coupling_included": true, "bare_ionisation_energy_eV": 6.61, "bare_electron_affinity_eV": 1.08}, "film": {"formula": "CaGe2O5", "space_group": "P-1", "lattice_lengths_A": [5.413, 5.526, 6.858], "face": "(10-1)", "cells_in_the_ending": 1, "outer_planes_before_relaxing": "O₂, Ca at 0.4 Å, Ge at 0.9 Å, Ca at 1.4 Å", "on_the_relaxed_bare_face": "each element's outermost atom lies at a depth of 0.0 Å for O, 0.6 Å for Ca and 1.0 Å for Ge", "note": "The lattice lengths are the unstrained crystal's, and the bare levels the strained film's.", "hse06_gap_eV": 4.67, "r2scan_rvv10_gap_without_spin_orbit_coupling_eV": 3.48, "spin_orbit_coupling_included": true, "bare_ionisation_energy_eV": 6.7, "bare_electron_affinity_eV": 2.03}, "fit": "2 cells of CaGe₂O₅(10-1) on 2 of BaMoO₄(101), with [111] along [11-1], in 77.2 Å² and 224 atoms; the film is strained by +0.7% and −1.9% in the plane and +1.0% along its normal", "values": {"valence_offset_eV": 0.51, "conduction_offset_eV": -0.35, "work_of_separation_J_per_m2": 0.83, "shortest_distance_across_A": 2.37, "interface_dipole_eV": 0.6, "alignment": "straddling (type I), with the lower conduction edge in CaGe₂O₅ and the higher valence edge in CaGe₂O₅"}, "standard_errors": {}, "definitions": {"valence_offset_eV": "The film's valence edge less the substrate's.", "conduction_offset_eV": "The film's conduction edge less the substrate's.", "work_of_separation_J_per_m2": "The energy to part the interface into two relaxed slabs, with the film still strained.", "shortest_distance_across_A": "The shortest distance between an atom of the substrate and one of the film.", "interface_dipole_eV": "How far joining raises the film's levels against the substrate's, from where a common vacuum level puts them."}, "search": ["the learned potential PET-MAD, with D3's dispersion, relaxed 32 placings of 2 pairs of endings, and has a work of separation of 0.88 J/m² for this one", "BaMoO₄ ends, before relaxing and in one cell of its face, in BaO, O at 0.5 Å, O at 1.0 Å, MoO at 1.4 Å", "CaGe₂O₅ ends, before relaxing and in one cell of its face, in O₂, Ca at 0.4 Å, Ge at 0.9 Å, Ca at 1.4 Å"], "other_endings": ["in the same DFT with CaGe₂O₅ ending in O₃, Ge at 0.7 Å, Ge at 1.0 Å, Ge at 1.3 Å, which ranks 0.23 J/m² behind: valence offset −0.67 eV, conduction offset −1.52 eV, dipole +1.79 eV and work of separation 0.61 J/m², with a bare ionisation energy of 9.06 eV for CaGe₂O₅ and Ge–O nearest across (its joined cell's furthest atom, of O, moved 2.03 Å; less sure, for a rearranged joined cell and a rearranged bare slab)"], "bonding": "shortest distance across 2.37 Å (Ca–O, the film's atom first); contacts within 1.17 times their covalent radii and 0.7 Å of both atoms' shortest: Ca–O 3.9 per nm² at 2.37–2.47 Å, O–Ba 3.9 per nm² at 2.46–2.85 Å", "structure": {"cell_A": [[-2.794, 6.904, 0.0], [-8.382, -6.904, 0.0], [0.0, 0.0, 53.76]], "symbols": "Ba O O O Mo O O Mo O O O Ba Ba O O O Mo O O Mo O O O Ba Ba O O O Mo O O Mo O O O Ba Ba O O O Mo O O Mo O O O Ba Ba O O O Mo O O Mo O O O Ba Ba O O O Mo O O Mo O O O Ba Ba O O O Mo O O Mo O O O Ba Ba O O O Mo O O Mo O O O Ba O O O Ge Ge Ge O O O O O Ca Ge Ca O O O O O Ge Ge Ge O O O O O Ca Ge Ca O O O O O Ge Ge Ge O O O O O Ca Ge Ca O O O O O Ge Ge Ge O O O O O Ca Ge Ca O O O O O Ge Ge Ge O O O O O Ca Ge Ca O O O O O Ge Ge Ge O O O O O Ca Ge Ca O O O O O Ge Ge Ge O O O O O Ca Ge Ca O O O O O Ge Ge Ge O O O O O Ca Ge Ca O O", "substrate_atoms": 96, "positions_from_the_learned_potential_A": [[-2.71, 1.94, 7.31], [-6.64, -0.13, 7.18], [-2.2, 4.45, 7.48], [-7.76, -3.67, 8.05], [-2.74, 5.93, 8.26], [-4.13, 0.1, 8.52], [-1.35, 1.82, 9.51], [-8.38, -3.92, 9.67], [-6.28, -1.33, 9.83], [-9.04, -2.47, 10.45], [-4.26, 2.36, 10.68], [-2.79, 0.08, 10.95], [-2.79, 4.14, 12.22], [-1.3, 1.88, 12.46], [-10.48, -0.18, 12.71], [-7.69, -1.26, 13.19], [-8.38, -5.65, 13.5], [-4.29, 2.44, 13.73], [-9.68, -2.82, 14.54], [-8.38, -1.64, 14.77], [-0.69, 0.87, 15.09], [-9.07, -0.2, 15.56], [-7.08, -2.26, 15.81], [-2.79, 2.38, 16.05], [-2.79, 6.4, 17.33], [-9.68, -2.77, 17.57], [-7.69, -4.83, 17.82], [-2.1, 1.01, 18.3], [-8.38, -3.39, 18.61], [-7.08, -2.2, 18.84], [-9.68, -0.56, 19.65], [-2.79, 0.62, 19.88], [-9.07, -3.77, 20.2], [-3.49, 2.06, 20.67], [-7.08, -0.0, 20.92], [-2.79, 4.64, 21.16], [-8.4, -5.12, 22.46], [-9.88, -0.6, 22.82], [-7.69, -2.52, 22.97], [-2.01, 3.25, 23.63], [-8.47, -1.13, 23.77], [-1.55, 0.14, 23.92], [-4.35, 1.96, 24.77], [-2.92, 2.95, 25.13], [-8.91, -1.4, 25.45], [-3.44, 4.44, 25.86], [-2.02, 2.07, 26.4], [-5.5, -0.2, 25.78], [-8.3, 1.94, 7.31], [-1.05, -0.13, 7.18], [-4.99, -2.45, 7.48], [-4.97, 3.23, 8.05], [-5.53, -0.97, 8.26], [-9.71, 0.1, 8.52], [-6.93, 1.82, 9.51], [-5.59, 2.98, 9.67], [-3.49, 5.57, 9.83], [-3.45, -2.47, 10.45], [-7.06, -4.54, 10.68], [-8.38, 0.08, 10.95], [-5.59, -2.77, 12.22], [-6.89, 1.88, 12.46], [-4.9, -0.18, 12.71], [-2.1, -1.26, 13.19], [-5.59, 1.25, 13.5], [-7.08, -4.47, 13.73], [-4.09, -2.82, 14.54], [-2.79, -1.64, 14.77], [-6.28, 0.87, 15.09], [-3.49, -0.2, 15.56], [-4.29, 4.64, 15.81], [-5.59, -4.52, 16.05], [-5.59, -0.51, 17.33], [-4.09, -2.77, 17.57], [-4.9, 2.08, 17.82], [-7.69, 1.01, 18.3], [-5.59, 3.51, 18.61], [-4.29, 4.7, 18.84], [-4.09, -0.56, 19.65], [-8.38, 0.62, 19.88], [-6.28, 3.13, 20.2], [-6.28, -4.85, 20.67], [-1.5, -0.0, 20.92], [-5.59, -2.26, 21.16], [-5.62, 1.8, 22.41], [-4.22, -0.52, 22.84], [-4.88, 4.38, 22.81], [-4.77, -3.72, 23.79], [-2.76, -1.13, 23.69], [-7.26, 0.17, 23.81], [-7.0, -5.19, 24.76], [-5.63, -4.19, 25.25], [-3.31, -1.57, 25.27], [-6.32, -2.75, 26.01], [-7.45, 1.78, 26.44], [-0.04, 0.08, 26.23], [-4.1, 0.71, 46.58], [-1.56, -0.67, 46.44], [-1.7, 2.24, 46.46], [-2.47, 0.77, 45.94], [-9.65, -3.19, 45.58], [-4.57, 4.65, 45.61], [-5.23, 3.09, 45.73], [-3.0, -1.69, 44.43], [-2.83, 4.48, 45.03], [-2.27, 0.88, 44.17], [-4.85, 0.18, 43.93], [-10.97, -0.25, 43.85], [-3.21, -0.42, 43.15], [-2.32, 2.74, 42.67], [-1.62, -0.85, 42.36], [-8.52, -5.18, 42.3], [-2.21, 4.98, 41.88], [-3.5, 0.87, 41.71], [-4.4, 3.48, 41.75], [-4.85, 1.88, 41.19], [-3.88, 5.14, 40.88], [-8.51, -5.41, 40.58], [-0.58, -0.11, 40.04], [-1.43, 2.53, 40.0], [-2.74, -1.64, 39.9], [-4.85, 1.69, 39.44], [-3.26, 4.3, 39.38], [-2.63, 0.59, 39.01], [-1.72, 3.83, 38.55], [-5.0, 3.62, 38.08], [-4.37, -0.08, 37.71], [-2.79, 2.52, 37.65], [-2.1, -1.05, 37.2], [-10.39, -1.78, 37.09], [-8.44, -6.04, 37.05], [-3.32, 6.17, 36.52], [-3.75, -0.93, 36.21], [-2.79, 2.33, 35.91], [-3.25, 0.72, 35.37], [-4.09, 3.36, 35.33], [-1.21, 2.64, 35.23], [-3.32, 5.97, 34.77], [-3.13, -1.78, 34.71], [-5.3, 1.42, 34.34], [-4.39, 4.66, 33.86], [-0.67, 1.01, 33.42], [-2.87, 4.25, 32.97], [-5.45, 3.34, 32.92], [-8.97, -3.68, 32.48], [-1.91, -0.87, 32.48], [-2.72, 1.73, 32.41], [-3.25, 0.14, 31.9], [-2.2, 3.32, 31.48], [-5.44, 3.09, 31.18], [-10.15, -1.9, 30.67], [-8.2, -6.23, 30.94], [-3.83, 3.33, 30.47], [-3.28, 0.01, 30.18], [-1.53, 2.54, 29.92], [-4.01, 5.67, 30.15], [-8.42, -5.24, 29.42], [-3.0, 1.51, 28.51], [-4.3, -0.24, 27.94], [-0.96, 0.34, 28.59], [-8.29, -2.74, 46.58], [-5.75, -4.12, 46.44], [-5.89, -1.21, 46.46], [-6.66, -2.68, 45.94], [-5.46, 0.27, 45.58], [-8.77, 1.2, 45.61], [-9.42, -0.36, 45.73], [-7.19, -5.15, 44.43], [-7.02, 1.02, 45.03], [-6.47, -2.57, 44.17], [-9.04, -3.27, 43.93], [-6.78, 3.2, 43.85], [-7.4, -3.87, 43.15], [-6.51, -0.71, 42.67], [-5.81, -4.3, 42.36], [-4.32, -1.73, 42.3], [-6.4, 1.52, 41.88], [-7.69, -2.59, 41.71], [-8.59, 0.03, 41.75], [-9.04, -1.57, 41.19], [-8.07, 1.69, 40.88], [-4.32, -1.96, 40.58], [-4.77, -3.56, 40.04], [-5.62, -0.92, 40.0], [-6.93, -5.09, 39.9], [-9.04, -1.76, 39.44], [-7.45, 0.84, 39.38], [-6.82, -2.86, 39.01], [-5.91, 0.38, 38.55], [-9.19, 0.17, 38.08], [-8.56, -3.54, 37.71], [-6.98, -0.93, 37.65], [-6.29, -4.5, 37.2], [-6.2, 1.68, 37.09], [-4.25, -2.59, 37.05], [-7.51, 2.71, 36.52], [-7.94, -4.38, 36.21], [-6.98, -1.12, 35.91], [-7.44, -2.73, 35.37], [-8.29, -0.09, 35.33], [-5.4, -0.81, 35.23], [-7.51, 2.52, 34.77], [-7.32, -5.23, 34.71], [-9.49, -2.03, 34.34], [-8.58, 1.24, 33.87], [-4.93, -2.41, 33.46], [-7.05, 0.8, 33.0], [-9.59, -0.13, 33.02], [-4.85, -0.2, 32.49], [-6.07, -4.28, 32.57], [-7.05, -1.7, 32.36], [-7.36, -3.35, 31.83], [-6.55, -0.06, 31.48], [-9.61, -0.37, 31.3], [-6.07, 1.6, 30.57], [-3.44, -2.36, 30.58], [-8.19, 0.17, 30.5], [-7.31, -3.76, 30.16], [-6.03, -1.03, 30.03], [-7.84, 1.9, 28.86], [-4.44, -1.37, 29.29], [-7.11, -2.62, 28.23], [-7.28, -4.98, 28.08], [-4.94, -2.86, 28.47]], "relaxed_positions_A": [[-2.71, 1.94, 7.31], [-6.64, -0.13, 7.18], [-2.2, 4.45, 7.48], [-7.76, -3.67, 8.05], [-2.74, 5.93, 8.26], [-4.13, 0.1, 8.52], [-1.35, 1.82, 9.51], [-8.38, -3.92, 9.67], [-6.28, -1.33, 9.83], [-9.04, -2.47, 10.45], [-4.26, 2.36, 10.68], [-2.79, 0.08, 10.95], [-2.79, 4.14, 12.22], [-1.3, 1.88, 12.46], [-10.48, -0.18, 12.71], [-7.69, -1.26, 13.19], [-8.38, -5.65, 13.5], [-4.29, 2.44, 13.73], [-9.68, -2.82, 14.54], [-8.38, -1.64, 14.77], [-0.69, 0.87, 15.09], [-9.07, -0.2, 15.56], [-7.08, -2.26, 15.81], [-2.79, 2.38, 16.05], [-2.79, 6.4, 17.33], [-9.68, -2.77, 17.57], [-7.69, -4.83, 17.82], [-2.1, 1.01, 18.3], [-8.38, -3.39, 18.61], [-7.08, -2.2, 18.84], [-9.68, -0.56, 19.65], [-2.79, 0.62, 19.88], [-9.07, -3.77, 20.2], [-3.49, 2.06, 20.67], [-7.08, -0.0, 20.92], [-2.79, 4.64, 21.16], [-8.4, -5.12, 22.46], [-9.88, -0.6, 22.81], [-7.68, -2.52, 22.97], [-2.01, 3.25, 23.61], [-8.47, -1.13, 23.77], [-1.56, 0.15, 23.91], [-4.36, 1.96, 24.77], [-2.92, 2.94, 25.11], [-8.91, -1.41, 25.45], [-3.43, 4.44, 25.82], [-2.02, 2.08, 26.38], [-5.49, -0.21, 25.78], [-8.3, 1.94, 7.31], [-1.05, -0.13, 7.18], [-4.99, -2.45, 7.48], [-4.97, 3.23, 8.05], [-5.53, -0.97, 8.26], [-9.71, 0.1, 8.52], [-6.93, 1.82, 9.51], [-5.59, 2.98, 9.67], [-3.49, 5.57, 9.83], [-3.45, -2.47, 10.45], [-7.06, -4.54, 10.68], [-8.38, 0.08, 10.95], [-5.59, -2.77, 12.22], [-6.89, 1.88, 12.46], [-4.9, -0.18, 12.71], [-2.1, -1.26, 13.19], [-5.59, 1.25, 13.5], [-7.08, -4.47, 13.73], [-4.09, -2.82, 14.54], [-2.79, -1.64, 14.77], [-6.28, 0.87, 15.09], [-3.49, -0.2, 15.56], [-4.29, 4.64, 15.81], [-5.59, -4.52, 16.05], [-5.59, -0.51, 17.33], [-4.09, -2.77, 17.57], [-4.9, 2.08, 17.82], [-7.69, 1.01, 18.3], [-5.59, 3.51, 18.61], [-4.29, 4.7, 18.84], [-4.09, -0.56, 19.65], [-8.38, 0.62, 19.88], [-6.28, 3.13, 20.2], [-6.28, -4.85, 20.67], [-1.5, -0.0, 20.92], [-5.59, -2.26, 21.16], [-5.62, 1.8, 22.42], [-4.23, -0.52, 22.85], [-4.88, 4.38, 22.8], [-4.77, -3.73, 23.77], [-2.76, -1.13, 23.68], [-7.27, 0.17, 23.81], [-7.0, -5.2, 24.75], [-5.62, -4.21, 25.25], [-3.29, -1.57, 25.27], [-6.31, -2.76, 26.0], [-7.44, 1.77, 26.44], [-0.07, 0.09, 26.22], [-4.09, 0.71, 46.57], [-1.56, -0.67, 46.44], [-1.7, 2.24, 46.45], [-2.47, 0.77, 45.93], [-9.65, -3.19, 45.57], [-4.57, 4.64, 45.61], [-5.23, 3.09, 45.72], [-3.0, -1.7, 44.42], [-2.82, 4.47, 45.02], [-2.27, 0.88, 44.16], [-4.84, 0.17, 43.92], [-10.97, -0.25, 43.85], [-3.21, -0.43, 43.14], [-2.31, 2.74, 42.67], [-1.62, -0.85, 42.35], [-8.51, -5.19, 42.29], [-2.21, 4.97, 41.87], [-3.5, 0.86, 41.7], [-4.4, 3.48, 41.74], [-4.84, 1.88, 41.18], [-3.88, 5.14, 40.88], [-8.51, -5.41, 40.57], [-0.58, -0.11, 40.04], [-1.43, 2.53, 40.0], [-2.74, -1.64, 39.89], [-4.84, 1.68, 39.44], [-3.26, 4.29, 39.38], [-2.63, 0.59, 39.01], [-1.72, 3.83, 38.54], [-5.0, 3.62, 38.07], [-4.37, -0.09, 37.7], [-2.79, 2.52, 37.64], [-2.1, -1.05, 37.19], [-10.39, -1.78, 37.08], [-8.44, -6.04, 37.04], [-3.32, 6.16, 36.51], [-3.75, -0.93, 36.2], [-2.79, 2.32, 35.9], [-3.24, 0.72, 35.37], [-4.09, 3.36, 35.33], [-1.21, 2.64, 35.22], [-3.32, 5.97, 34.77], [-3.13, -1.78, 34.71], [-5.29, 1.42, 34.34], [-4.39, 4.66, 33.86], [-0.67, 1.01, 33.41], [-2.86, 4.25, 32.96], [-5.45, 3.33, 32.92], [-8.97, -3.68, 32.47], [-1.91, -0.86, 32.48], [-2.72, 1.73, 32.39], [-3.25, 0.14, 31.9], [-2.21, 3.32, 31.48], [-5.44, 3.1, 31.18], [-10.16, -1.9, 30.66], [-8.2, -6.23, 30.94], [-3.83, 3.34, 30.46], [-3.27, 0.01, 30.17], [-1.52, 2.55, 29.9], [-4.01, 5.68, 30.15], [-8.42, -5.23, 29.42], [-2.99, 1.51, 28.5], [-4.3, -0.23, 27.93], [-0.96, 0.34, 28.58], [-8.29, -2.74, 46.57], [-5.75, -4.12, 46.44], [-5.89, -1.21, 46.45], [-6.66, -2.69, 45.93], [-5.46, 0.26, 45.57], [-8.76, 1.19, 45.61], [-9.42, -0.36, 45.72], [-7.19, -5.15, 44.42], [-7.02, 1.02, 45.02], [-6.46, -2.57, 44.16], [-9.04, -3.28, 43.92], [-6.78, 3.2, 43.85], [-7.4, -3.88, 43.14], [-6.51, -0.71, 42.67], [-5.81, -4.3, 42.35], [-4.32, -1.73, 42.29], [-6.4, 1.52, 41.87], [-7.69, -2.59, 41.7], [-8.59, 0.02, 41.74], [-9.04, -1.57, 41.18], [-8.07, 1.69, 40.88], [-4.31, -1.96, 40.57], [-4.77, -3.56, 40.04], [-5.62, -0.92, 40.0], [-6.93, -5.09, 39.89], [-9.04, -1.77, 39.44], [-7.45, 0.84, 39.38], [-6.82, -2.86, 39.01], [-5.91, 0.38, 38.54], [-9.19, 0.17, 38.07], [-8.56, -3.54, 37.7], [-6.98, -0.93, 37.64], [-6.29, -4.51, 37.19], [-6.2, 1.67, 37.08], [-4.25, -2.59, 37.04], [-7.51, 2.71, 36.51], [-7.94, -4.39, 36.2], [-6.98, -1.13, 35.9], [-7.44, -2.73, 35.37], [-8.28, -0.09, 35.33], [-5.4, -0.81, 35.22], [-7.51, 2.52, 34.77], [-7.32, -5.23, 34.71], [-9.49, -2.03, 34.34], [-8.57, 1.24, 33.87], [-4.92, -2.41, 33.45], [-7.05, 0.8, 32.99], [-9.59, -0.13, 33.02], [-4.85, -0.2, 32.48], [-6.08, -4.28, 32.57], [-7.04, -1.71, 32.34], [-7.36, -3.35, 31.83], [-6.55, -0.06, 31.47], [-9.61, -0.37, 31.3], [-6.07, 1.6, 30.56], [-3.47, -2.37, 30.59], [-8.19, 0.17, 30.49], [-7.3, -3.77, 30.15], [-6.02, -1.02, 30.01], [-7.84, 1.91, 28.88], [-4.44, -1.36, 29.28], [-7.09, -2.62, 28.23], [-7.28, -4.99, 28.06], [-4.92, -2.85, 28.45]], "largest_force_eV_per_A": 0.079}, "notes_on_the_results": {"warnings": ["The joined cell has rearranged, moving an atom of O in CaGe₂O₅ by 2.3 Å, and another search could end elsewhere.", "Alone, the slab of CaGe₂O₅ has rearranged, moving an atom of O by 1.3 Å. Its bare levels are that slab's, and the work is measured against it."]}, "run_times": ["structure search with the learned potential PET-MAD and D3 (224 atoms): 842 s on 16 vCPUs (AMD EPYC).", "r²SCAN+rVV10 potentials and edges of a bulk crystal in our DFT code, 2 runs (12 to 16 atoms): 6 to 7 s each on 16 vCPUs (AMD EPYC).", "HSE06 band edges of a bulk crystal in our DFT code, 2 runs (12 to 16 atoms): 9 to 16 s each on 16 vCPUs (AMD EPYC).", "r²SCAN+rVV10 relaxation of a slab in our DFT code, 5 runs (96 to 224 atoms): 137 to 1,389 s each on 16 vCPUs (Intel Xeon).", "r²SCAN+rVV10 single point of a slab in our DFT code, 5 runs (96 to 224 atoms): 61 to 577 s each on 16 vCPUs (Intel Xeon)."]}